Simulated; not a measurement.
{"formula": "Sr2Pt3Cu", "space_group": "R-3m", "property": "orbital make-up of the electronic states", "method": {"name": "r²SCAN, with Löwdin's projections of the states", "program": "our DFT code", "known_error": "In our tests on 61 crystals, our DFT code and VASP agreed within 0.05 eV on a centre and 1 point on a share nine times in ten, but another choice of orbitals often changes a share by 10 to 60% of itself, and typically moves a centre by 0.1 eV, or by 0.3 for an early metal's d and 0.7 for a metal's p."}, "notes": ["Our DFT code projects the states on free atoms' orbitals, made orthogonal by Löwdin's method, and our own script averages over energy, so counts and shares are approximate.", "A shell's centre is the mean energy of the middle 80% of its filled states, over all its element's atoms, and its marks are the means around their 10% and 90% points. Its count includes its share of the bonds, so a formally empty shell has one too.", "Energies are from the Fermi level, and states are counted down to −12 eV. A shell may have gaps between its marks, so its centre is a mean and needn't be a level. Weight in a distant band can pull a mark far out, and the centre too.", "Densities of states are of both spins, and are converged to about 5%, except beside narrow peaks and in dips. Those at the Fermi level are averaged over about 0.1 eV, so beside a steep edge they take in its tail.", "The rest of the states lies in shells that aren't named, such as most elements' outer s, or in no orbital, as between the atoms. Most metals' empty p shells aren't projected on, so their neighbours' counts and shares take in part of that weight.", "The empty d shell of Sr is projected on for the shares, and not for the counts.", "The d shell of Sr is wide enough to take in part of the neighbours' states, so its weight at the Fermi level can be too high.", "These states are calculated without spin–orbit coupling, which would split Pt 5d."], "structure": {"cell": {"a": 5.595, "c": 12.919}, "sites": [["Sr", "6c", 0, 0, 0.3749], ["Pt", "9d", 0.5, 0, 0.5], ["Cu", "3a", 0, 0, 0]], "relaxed_in": "r²SCAN", "starting_structure": "a guess, made by putting other elements into another crystal's structure, and relaxing or resizing it with learned potentials"}, "values": {"filled_shells": {"Pt 5d": {"electrons_per_atom": 9.3, "centre_eV": -3.06, "lower_mark_eV": -4.7, "upper_mark_eV": -1.4}, "Cu 3d": {"electrons_per_atom": 9.8, "centre_eV": -2.71, "lower_mark_eV": -4.0, "upper_mark_eV": -1.7}}, "states_at_the_fermi_level_per_eV_per_atom": 0.49, "mean_states_per_eV_per_atom_in_ranges_from_the_fermi_level": {"−1.5 to 0 eV": 0.57, "−0.3 to 0 eV": 0.58, "0 to 0.3 eV": 0.38, "0 to 1.5 eV": 0.37}, "shares_at_the_fermi_level_percent": {"Pt 5d": 35, "Sr 4d": 26, "Cu 3d": 4, "the rest": 35}, "states_at_the_fermi_level_per_eV_per_atom_of_its_element": {"Sr 4d": 0.38, "Pt 5d": 0.34, "Cu 3d": 0.13}}, "ground_state": {"method": "r²SCAN", "program": "our DFT code", "energy_above_hull_meV_per_atom": 9, "magnetic_order": "none"}, "notes_on_the_results": {"notes": ["Within 1.5 eV of the Fermi level the density of states, per eV and atom and averaged over about 0.1 eV, is highest (1.18) at −1.40 eV. Within 1.5 eV of the Fermi level it is lowest (0.22) at +0.55 eV."]}, "run_times": {"this_property": ["Our DFT code, r²SCAN single point with density of states, 2 runs (6 atoms, 8×8×8 k-mesh, 15×15×15 k-mesh for the density of states): 15 s each on 16 vCPUs (AMD EPYC).", "Of these, the runs added for the analysis of the shells (methods run: r²SCAN) used 4.0 vCPU-minutes.", "Of these, the runs added for the analysis of the Fermi level (methods run: r²SCAN) used 4.0 vCPU-minutes.", "A calculation may also rest on runs that weren't added for it."]}}